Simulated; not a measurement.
{"reaction": "NbF5 + CH3C(O)OH → Nb(CH3C(O)O)F4 + HF", "what": "Protolysis in the gas: the CH3C(O)O of CH3C(O)OH takes the place of F on Nb, and that leaves with its H.", "abbreviations": {"CH3C(O)O": "acetate"}, "about": "One reaction of two uncharged molecules in the gas. The first is a precursor for atomic layer or chemical vapour deposition, a fragment of one or the product of its earlier exchanges, and the other a co-reactant, etchant, by-product or radical that it may meet. Such reactions run where doses overlap, and are only analogues of those on a surface. The reaction was listed by rule, so the same pair may react faster in another way, and its molecules may never have been made. Each is taken as a monomer, though some, such as BH3 and many of Al's, dimerise. Formulas show which atoms are joined, and no multiple bonds.", "method": {"program": "PySCF 2.15.1, in Gaussian basis sets with density fitting. Elements beyond Kr have scalar-relativistic core potentials, and lighter ones no relativity.", "search": "The learned potential OrbMol-v2 searched each molecule's shapes, conformers and spins. It sought the path from random guesses with the bonds half made, and by drawing the free molecules together, and followed each saddle down on both sides. Isomers of one complex are taken to interconvert freely.", "structures": "The lowest few forms of each molecule and the lowest path's saddles were relaxed in ωB97X-D3(BJ), in def2-TZVP with def2-SVP on C and H. So were that path's intermediates, and the reactants' complex and the deepest one where the potential binds them by over 34 kJ/mol, in one whole spin. That functional also gave the harmonic vibrations (by finite differences), the dipoles, the Mayer bond orders and the Hirshfeld charges, whose free atoms are spherical, spin-restricted Hartree–Fock ones.", "energies": "Single points on those structures in def2-TZVPD, with no counterpoise correction. ωB97M-V is the main method, and each molecule has the spin that is lowest in it. Open shells are unrestricted, and so is a singlet saddle, pair's complex or molecule with a partly filled d shell, where ωB97X-D3(BJ) finds that lower. Those states were tested for stability only in that functional, from which the others start. The d⁰ molecules of Cr, Ru and Os were tested too, unless a doubt says otherwise, but are taken as open shells only where all four functionals prefer that by 8 kJ/mol or more, since exact exchange favours it. Other singlet molecules are restricted and untested. r²SCAN has no exact exchange, and usually puts barriers too low. Spin–orbit coupling is left out, but for the levels of free O, OH and halogen atoms, which are from separate first-order PBE0 runs in our DFT code.", "CCSD(T)": "On restricted Hartree–Fock orbitals with a frozen core, in def2-TZVPP, plus MP2's change on going to def2-QZVPP. It isn't extrapolated to a complete basis. Transition metals' outer s and p shells, and the d shells of Ga to Br and In to I, are correlated in these valence bases with no counterpoise correction, which overbinds their saddles and complexes (by up to 26 kJ/mol, or 39%, in a few tests in MP2).", "thermal_terms": "Ideal gases at 1 bar, of rigid rotors with unscaled harmonic vibrations, each in one conformer. The entropy of modes under about 100 cm⁻¹ is damped by Grimme's formula. All the methods share these terms.", "rates": "Transition-state theory from the free reactants over each saddle, with Eckart's tunnelling. That is in series with their meeting, as hard spheres 5 Å across, and with the products' parting, by detailed balance with such a meeting (or for a single product, with its falling apart at kT/h). They're forward rates, in the limit of high pressure, with any complex in a steady state. An error of 10 kJ/mol changes one eightfold at 300 °C. The shared entropies' error can be tenfold too, and isn't in the spread."}, "known_errors": ["Against measurements on small molecules, ωB97M-V missed three of our five marks. Its reaction enthalpies are off by 7 kJ/mol on average (8%) in 27 cases with no transition metal, which passed, and by 20 (24%) in 14 with one, which missed. Its 16 rates of abstraction are off threefold on average, which passed. Its 12 other rates are off twentyfold, and their changes between like cases by 106%, which missed. The worst are its only two of transition metals: Ti(NMe2)4 with NH3 is ten million times too slow, for no known reason, and Fe(CO)4 with H2, which changes spin, 20,000 times too fast. Its 20 activation energies are off by 7 kJ/mol (42%), which missed. In that order CCSD(T), which lacks that Ti case, is off by 6%, 16%, elevenfold, eightfold and 21%. Four more cases have no calculated rate. Nearly all the rates are of silanes and germanes, and none is of Mo, W, Ru, Rh or Ir, nor of an exchange between centres, a silylation, an addition to an oxo or a transfer of O.", "In 47 random cases with a rate, most of them small, a separate search from other random starts gave one over ten times higher in 1 (2%), by 300,000 times, and over ten times lower in 2.", "DFT refines only the potential's lowest saddle for a stage, unless that fails. "], "molecules": {"NbF5": {"spin": "singlet", "reacting_bonds": ["Nb–F 1.87 Å, order 0.93"], "charges_e": ["Nb +1.16"], "dipole_D": 0.01, "symmetry_number": 6}, "CH3C(O)OH": {"spin": "singlet", "reacting_bonds": ["H–O 0.97 Å, order 0.95"], "dipole_D": 1.77, "symmetry_number": 1}, "Nb(CH3C(O)O)F4": {"spin": "singlet", "reacting_bonds": ["Nb–O 2.13 Å, order 0.57; summed over that group's 2 donor atoms, 1.13"], "charges_e": ["Nb +1.08"], "dipole_D": 3.57, "symmetry_number": 2}, "HF": {"spin": "singlet", "reacting_bonds": ["H–F 0.93 Å, order 0.97"], "dipole_D": 1.9, "symmetry_number": 1}}, "reaction_enthalpy_at_298_K_kJ_mol": {"ωB97M-V": -6.4, "PW6B95-D3(BJ)": -4.6, "PBE0-D3(BJ)": -1.7, "r²SCAN-D4": -2.1, "CCSD(T)": -18.7, "range": "17.0 kJ/mol, of values near zero", "signs": "too near zero to tell"}, "of_which_zero_point_kJ_mol": -7.9, "reaction_entropy_at_298_K_J_mol_K": -25.0, "ωB97M-V_reaction_free_energy_at_1_bar_kJ_mol": {"100 °C": 3.3, "200 °C": 6.0, "300 °C": 8.6, "400 °C": 11.0}, "paths": [{"whole_spin": "singlet", "tries": 192, "path": "The lowest found. A lower one may exist.", "stages": [{"saddle_between": "the reactants' complex and the products' complex, by descents in DFT", "imaginary_mode_cm-1": "182i", "enthalpy_over_the_free_reactants_at_298_K_kJ_mol": {"ωB97M-V": -13.0, "PW6B95-D3(BJ)": -8.8, "PBE0-D3(BJ)": -5.6, "r²SCAN-D4": -15.8, "CCSD(T)": -18.2, "range": "12.6 kJ/mol, 103% of their mean size", "signs": "agree"}, "of_which_zero_point_kJ_mol": 0.4, "entropy_at_298_K_J_mol_K": -178.7, "parting": ["Nb–F 2.32 Å, order 0.30", "H–O 1.53 Å, order 0.11"], "forming": ["Nb–O 2.11 Å, order 0.58; summed over that group's 2 donor atoms, 0.87", "H–F 0.98 Å, order 0.82"], "charge_on_the_first_reactants_atoms_e": 0.02, "structure_Å": "Nb 0.00 0.00 0.00; F -0.73 -1.30 1.09; F -0.54 -1.63 -1.55; F -1.61 0.61 -0.69; F 0.27 1.04 1.47; F 1.62 -0.86 -0.26; C 1.52 2.40 -3.14; H 2.60 2.48 -2.91; H 1.39 2.09 -4.18; H 1.07 3.38 -2.95; C 0.92 1.39 -2.20; O 0.88 1.67 -0.95; O 0.48 0.29 -2.61; H -0.18 -1.04 -2.25"}], "lowest_complexes_found": [{"what": "the reactants' complex", "enthalpy_over_the_free_reactants_at_298_K_kJ_mol": {"ωB97M-V": -109.0, "PW6B95-D3(BJ)": -101.9, "PBE0-D3(BJ)": -102.3, "r²SCAN-D4": -108.7, "range": "7.1 kJ/mol, 7% of their mean size", "signs": "agree"}, "entropy_at_298_K_J_mol_K": -163.7, "parting": ["Nb–F 1.94 Å, order 0.71", "H–O 0.99 Å, order 0.89"], "forming": ["Nb–O 2.20 Å, order 0.36", "H–F 1.64 Å, order 0.09"], "charge_on_the_first_reactants_atoms_e": -0.2}]}], "rates": {"°C": [100, 200, 300, 400], "log10_rate_constant_cm3_per_molecule_and_s": {"ωB97M-V": [-13.9, -14.1, -14.2, -14.3], "PW6B95-D3(BJ)": [-14.5, -14.6, -14.6, -14.6], "PBE0-D3(BJ)": [-15.0, -15.0, -14.9, -14.8], "r²SCAN-D4": [-13.6, -13.8, -14.0, -14.0], "CCSD(T)": [-13.2, -13.6, -13.8, -13.9], "range": [1.8, 1.4, 1.1, 0.9]}, "ωB97M-V_log10_chance_per_collision": [-4.5, -4.7, -4.8, -4.9], "ωB97M-V_limited_at_300_°C_by": "a saddle", "ωB97M-V_tunnelling_factor_at_the_highest_saddle": [1.0, 1.0, 1.0, 1.0]}, "doubts": ["Some of these results are doubtful; see the notes after them."], "notes_on_the_results": {"doubts": ["Its highest saddle lies below the free reactants in electronic energy, where transition-state theory overstates the rate. No barrier was sought on the way into the complex before it."]}, "run_times": ["search over shapes, conformers and spins, with the learned potential OrbMol-v2, 4 runs (2 to 12 atoms): 12 to 46 s each on 4 vCPUs (AMD EPYC).", "ωB97X-D3(BJ) relaxations and vibrations, and single points in four functionals, in PySCF, 2 runs (6 to 12 atoms): 133 to 922 s each on 8 vCPUs (AMD EPYC).", "ωB97X-D3(BJ) relaxations and vibrations, and single points in four functionals, in PySCF, 2 runs (2 to 8 atoms): 10 to 142 s each on 4 vCPUs (AMD EPYC).", "search for a reaction's path, with the learned potential OrbMol-v2, 2 runs (14 atoms): 346 to 492 s each on 16 vCPUs (AMD EPYC, Intel Xeon).", "ωB97X-D3(BJ) saddle search and vibrations, and single points in four functionals, in PySCF (14 atoms): 2,027 s on 16 vCPUs (AMD EPYC).", "ωB97X-D3(BJ) relaxation of a complex, its vibrations, and single points in four functionals, in PySCF (14 atoms): 930 s on 16 vCPUs (AMD EPYC).", "CCSD(T) in a triple-zeta basis, and MP2 in that and a quadruple-zeta one, in PySCF, 2 runs (12 to 14 atoms): 1,695 to 3,779 s each on 32 vCPUs (AMD EPYC).", "CCSD(T) in a triple-zeta basis, and MP2 in that and a quadruple-zeta one, in PySCF, 2 runs (6 to 8 atoms): 94 to 463 s each on 8 vCPUs (AMD EPYC).", "CCSD(T) in a triple-zeta basis, and MP2 in that and a quadruple-zeta one, in PySCF (2 atoms): 4 s on 4 vCPUs (AMD EPYC)."]}